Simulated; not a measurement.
{"series": "The 180° wall on (010), with the tetragonal pattern kept and the polar layers in register, moving so that each oxygen stays within its own tetrahedron of cations, in Hf₀.₅Zr₀.₅O₂ (ordered, in planes that alternate along c), with a vacancy of O, neutral, at (0.25, 0.75, 0.25) of the non-polar parent's cell", "what_changes": "the biaxial strain", "about": "These values are gathered from the members' own records, and the series may have further members that aren't given here. A pair of members is compared in the methods that have both. The methods disagree on it if two put it in opposite orders, each by more than any stated margin, and it's otherwise too close to tell if one is within that margin. Signs are counted likewise. A percentage is null where the mean size is within the margin. Agreement between methods doesn't show that they're right.", "quantities": [{"quantity": "the defect's binding energy to the wall, in eV", "methods_and_checks": ["Plane-wave PAW DFT at 0 K in the DFT code. The structures are r²SCAN+rVV10's, and the other methods are single points on those, scaled to their own lattices. No measured binding energy was found. In cells of 1.5 to 2.25 times the area, those of 54 cases in wurtzites changed on average by 7% of their mean size (one more took another form), three in PbTiO₃ by 27% and nine in HfO₂ by 23%."], "members": [{"member": "−2%", "r²SCAN": 0.149, "PBEsol": 0.095, "LDA": 0.063, "HSE06": 0.149}, {"member": "−1%", "note": "From 2 of its places all or part of the flat wall leant or moved, as it relaxed or in the search for lower forms. At its lowest place the wall is partway through a step. Holding it there costs more for a larger area, so the binding depends on the defects' spacing.", "r²SCAN": 0.09, "PBEsol": 0.109, "LDA": 0.189, "HSE06": 0.124}, {"member": "0%", "r²SCAN": 0.072, "PBEsol": 0.057, "LDA": 0.053, "HSE06": 0.079}, {"member": "+1%", "r²SCAN": 0.068, "PBEsol": 0.068, "LDA": 0.051, "HSE06": 0.094}]}, {"quantity": "the barrier of the step through the defect, as the mean of its two directions, less the clean wall's, in eV", "methods_and_checks": ["Plane-wave PAW DFT at 0 K in the DFT code. The structures are r²SCAN+rVV10's, and the other methods are single points on those, scaled to their own lattices. These barriers are for a periodic cell, and none has been checked against a measurement. In AlN eight defects' effects on one changed by 100% of their mean size, on average, in a cell of twice the area."], "members": [{"member": "−2%", "note": "Switching carries the defect along, and a wall that leaves it behind wasn't calculated. The LDA's value may leave out a well halfway through the step.", "r²SCAN+rVV10": 0.038, "r²SCAN": 0.044, "PBEsol": 0.022, "LDA": 0.001, "HSE06": 0.035}, {"member": "0%", "note": "Switching carries the defect along, and a wall that leaves it behind wasn't calculated. The LDA's value may leave out a well halfway through the step.", "r²SCAN+rVV10": -0.1, "r²SCAN": -0.111, "PBEsol": -0.078, "LDA": -0.046, "HSE06": -0.105}, {"member": "+1%", "note": "Switching carries the defect along, and a wall that leaves it behind wasn't calculated. The LDA's value may leave out a well halfway through the step.", "r²SCAN+rVV10": -0.128, "r²SCAN": -0.137, "PBEsol": -0.102, "LDA": -0.076, "HSE06": -0.136}], "agreement": {"margin": 0.02, "all methods": {"on_each_member's_sign": {"agree": 2, "disagree": 0, "too_close_to_tell": 1}, "on_each_pair's_order": {"agree": 3, "disagree": 0}}, "r²SCAN against r²SCAN+rVV10": {"on_each_member's_sign": {"agree": 3, "disagree": 0}, "on_each_pair's_order": {"agree": 3, "disagree": 0}, "mean_difference": -0.00467, "mean_absolute_difference_as_percent_of_the_mean_size": 9.8, "mean_absolute_difference_in_changes_between_members_as_percent_of_their_mean_size": 10.2}, "PBEsol against r²SCAN+rVV10": {"on_each_member's_sign": {"agree": 3, "disagree": 0}, "on_each_pair's_order": {"agree": 3, "disagree": 0}, "mean_difference": 0.0107, "mean_absolute_difference_as_percent_of_the_mean_size": 24.1, "mean_absolute_difference_in_changes_between_members_as_percent_of_their_mean_size": 25.3}, "LDA against r²SCAN+rVV10": {"on_each_member's_sign": {"agree": 2, "disagree": 0, "too_close_to_tell": 1}, "on_each_pair's_order": {"agree": 3, "disagree": 0}, "mean_difference": 0.023, "mean_absolute_difference_as_percent_of_the_mean_size": 53.8, "mean_absolute_difference_in_changes_between_members_as_percent_of_their_mean_size": 54.8}, "HSE06 against r²SCAN+rVV10": {"on_each_member's_sign": {"agree": 3, "disagree": 0}, "on_each_pair's_order": {"agree": 3, "disagree": 0}, "mean_difference": -0.00533, "mean_absolute_difference_as_percent_of_the_mean_size": 6.0, "mean_absolute_difference_in_changes_between_members_as_percent_of_their_mean_size": 3.0}}}, {"quantity": "the highest climb to pass the defect, in the harder direction, less the clean wall's barrier, in eV", "methods_and_checks": ["Plane-wave PAW DFT at 0 K in the DFT code. The structures are r²SCAN+rVV10's, and the other methods are single points on those, scaled to their own lattices. These barriers are for a periodic cell, and none has been checked against a measurement. In AlN eight defects' effects on one changed by 100% of their mean size, on average, in a cell of twice the area."], "members": [{"member": "−2%", "note": "Switching carries the defect along, and a wall that leaves it behind wasn't calculated. The LDA's value may leave out a well halfway through the step.", "r²SCAN+rVV10": 0.178, "r²SCAN": 0.185, "PBEsol": 0.104, "LDA": 0.065, "HSE06": 0.158}, {"member": "−1%", "note": "From 2 of its places all or part of the flat wall leant or moved, as it relaxed or in the search for lower forms. At its lowest place the wall is partway through a step. Holding it there costs more for a larger area, so the binding depends on the defects' spacing. Switching carries the defect along, and a wall that leaves it behind wasn't calculated. The LDA's value may leave out a well halfway through the step.", "r²SCAN+rVV10": 0.164, "r²SCAN": 0.121, "PBEsol": 0.119, "LDA": 0.193, "HSE06": 0.13}, {"member": "0%", "note": "Switching carries the defect along, and a wall that leaves it behind wasn't calculated. The LDA's value may leave out a well halfway through the step.", "r²SCAN+rVV10": 0.102, "r²SCAN": 0.098, "PBEsol": 0.069, "LDA": 0.06, "HSE06": 0.085}, {"member": "+1%", "note": "Switching carries the defect along, and a wall that leaves it behind wasn't calculated. The LDA's value may leave out a well halfway through the step.", "r²SCAN+rVV10": 0.093, "r²SCAN": 0.088, "PBEsol": 0.082, "LDA": 0.06, "HSE06": 0.095}], "agreement": {"margin": 0.02, "all methods": {"on_each_member's_sign": {"agree": 4, "disagree": 0}, "on_each_pair's_order": {"agree": 2, "disagree": 1, "too_close_to_tell": 3}}, "r²SCAN against r²SCAN+rVV10": {"on_each_member's_sign": {"agree": 4, "disagree": 0}, "on_each_pair's_order": {"agree": 4, "disagree": 0, "too_close_to_tell": 2}, "mean_difference": -0.0112, "mean_absolute_difference_as_percent_of_the_mean_size": 11.0, "mean_absolute_difference_in_changes_between_members_as_percent_of_their_mean_size": 47.6}, "PBEsol against r²SCAN+rVV10": {"on_each_member's_sign": {"agree": 4, "disagree": 0}, "on_each_pair's_order": {"agree": 4, "disagree": 0, "too_close_to_tell": 2}, "mean_difference": -0.0407, "mean_absolute_difference_as_percent_of_the_mean_size": 30.4, "mean_absolute_difference_in_changes_between_members_as_percent_of_their_mean_size": 63.4}, "LDA against r²SCAN+rVV10": {"on_each_member's_sign": {"agree": 4, "disagree": 0}, "on_each_pair's_order": {"agree": 2, "disagree": 0, "too_close_to_tell": 4}, "mean_difference": -0.0397, "mean_absolute_difference_as_percent_of_the_mean_size": 40.4, "mean_absolute_difference_in_changes_between_members_as_percent_of_their_mean_size": 137.2}, "HSE06 against r²SCAN+rVV10": {"on_each_member's_sign": {"agree": 4, "disagree": 0}, "on_each_pair's_order": {"agree": 4, "disagree": 0, "too_close_to_tell": 2}, "mean_difference": -0.0172, "mean_absolute_difference_as_percent_of_the_mean_size": 13.6, "mean_absolute_difference_in_changes_between_members_as_percent_of_their_mean_size": 35.0}}}]}